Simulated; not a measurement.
{"formula": "CaAgIn6", "space_group": "P4/mmm", "property": "orbital make-up of the electronic states", "method": {"name": "r²SCAN, with Löwdin's projections of the states", "program": "our DFT code", "known_error": "In our tests on 61 crystals, our DFT code and VASP agreed within 0.05 eV on a centre and 1 point on a share nine times in ten, but another choice of orbitals often changes a share by 10 to 60% of itself, and typically moves a centre by 0.1 eV, or by 0.3 for an early metal's d and 0.7 for a metal's p."}, "notes": ["Our DFT code projects the states on free atoms' orbitals, made orthogonal by Löwdin's method, and our own script averages over energy, so counts and shares are approximate.", "A shell's centre is the mean energy of the middle 80% of its filled states, over all its element's atoms, and its marks are the means around their 10% and 90% points. Its count includes its share of the bonds, so a formally empty shell has one too.", "Energies are from the Fermi level, and states are counted down to −12 eV, or −17 for In 5s and In 5p. A shell may have gaps between its marks, so its centre is a mean and needn't be a level. Weight in a distant band can pull a mark far out, and the centre too.", "Densities of states are of both spins, and are converged to about 5%, except beside narrow peaks and in dips. Those at the Fermi level are averaged over about 0.1 eV, so beside a steep edge they take in its tail.", "The rest of the states lies in shells that aren't named, such as most elements' outer s, or in no orbital, as between the atoms. Most metals' empty p shells aren't projected on, so their neighbours' counts and shares take in part of that weight.", "The empty d shell of Ca is projected on for the shares, and not for the counts.", "The d shell of Ca is wide enough to take in part of the neighbours' states, so its weight at the Fermi level can be too high.", "These states are calculated without spin–orbit coupling, which would split In 5p."], "values": {"filled_shells": {"Ag 4d": {"electrons_per_atom": 9.7, "centre_eV": -5.69, "lower_mark_eV": -6.4, "upper_mark_eV": -4.8}, "In 5s": {"electrons_per_atom": 1.1, "centre_eV": -5.86, "lower_mark_eV": -8.8, "upper_mark_eV": -1.7}, "In 5p": {"electrons_per_atom": 2.2, "centre_eV": -3.24, "lower_mark_eV": -7.4, "upper_mark_eV": -0.7}}, "states_at_the_fermi_level_per_eV_per_atom": 0.33, "mean_states_per_eV_per_atom_in_ranges_from_the_fermi_level": {"−1.5 to 0 eV": 0.35, "−0.3 to 0 eV": 0.31, "0 to 0.3 eV": 0.31, "0 to 1.5 eV": 0.43}, "shares_at_the_fermi_level_percent": {"In 5p": 62, "In 5s": 20, "Ca 3d": 10, "Ag 4d": 1, "the rest": 7}, "states_at_the_fermi_level_per_eV_per_atom_of_its_element": {"Ca 3d": 0.25, "Ag 4d": 0.035, "In 5s": 0.085, "In 5p": 0.27}}, "structure": {"cell": {"a": 4.782, "c": 9.298}, "sites": [["Ca", "1a", 0, 0, 0], ["Ag", "1b", 0, 0, 0.5], ["In", "2h", 0.5, 0.5, 0.1473], ["In", "4i", 0, 0.5, 0.3298]], "relaxed_in": "r²SCAN", "starting_structure": "a guess, made by putting other elements into a known structure and scaling its cell"}, "ground_state": {"method": "r²SCAN", "program": "our DFT code", "energy_above_hull_meV_per_atom": 44, "magnetic_order": "none"}, "notes_on_the_results": {"notes": ["Within 1.5 eV of the Fermi level the density of states, per eV and atom and averaged over about 0.1 eV, is highest (0.57) at +0.70 eV. Within 1.5 eV of the Fermi level it is lowest (0.30) at +0.10 eV."]}, "run_times": {"this_property": ["Our DFT code, r²SCAN single point with density of states, 2 runs (8 atoms, 256 k-points, 1,372-point k-mesh for the density of states): 14 to 22 s each on 16 vCPUs (Intel Xeon).", "Of these, the runs added for the analysis of the shells (methods run: r²SCAN) used 5.9 vCPU-minutes.", "Of these, the runs added for the analysis of the Fermi level (methods run: r²SCAN) used 3.7 vCPU-minutes.", "A calculation may also rest on runs that weren't added for it."]}}